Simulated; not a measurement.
{"property": "how strain changes a point defect's energies", "host": "monoclinic ZrO2", "formula": "ZrO2", "defect": "Ga on a site of Zr paired with Ta on a site of Zr", "symbol": "Ga_Zr–Ta_Zr", "method": "Plane-wave PAW DFT, in a supercell of 144 sites with one k-point away from Γ, Gaussian smearing of 0.01 eV and no symmetry, at 0 K and without vibrations, dispersion or spin–orbit coupling. Each charge starts from its own lowest site, structure and spin, which a search of many sites, rebonded shapes and random moves had found in r²SCAN and HSE06, without strain and with an older build. HSE06 relaxed the atoms to 0.005 eV/Å without strain, and to 0.01 at each strain of the series. DD-r²SCAN and r²SCAN each moved the atoms again, without strain. Each method has its own lattice and elastic constants, and its cutoff's middle is 510 eV in HSE06, 570 eV in DD-r²SCAN and 570 eV in r²SCAN. DD-r²SCAN is a dielectric-dependent global hybrid on r²SCAN, whose 20.6% of exact exchange is the inverse of r²SCAN's optical permittivity. Each relaxed cell was searched for lower electronic states, with an open shell's net spin held. A strained one starts from the unstrained structure and magnetic order, so another form may come lower under strain. Dipoles come from the stress less the perfect supercell's, averaged over the defect's own symmetry. Charged formation energies have Kumagai and Oba's correction, with r²SCAN's static permittivity and its slope in the strain. Their dipoles take the band edge's own slope, in place of the program's estimated offset.", "known_error": "Against measurements, and as a share of their mean size, HSE06 missed the volumes of 12 dopants in Si, Ge, GaAs and diamond by 20% on average, the pressure shifts of 16 levels in Si, Ge, GaAs and InP by 19%, and the traceless dipoles of 6 defects in Si and diamond by 26%, with every clear sign right. Most of those levels' shifts are largely the band's own. No other host was checked, and so no oxide or nitride.", "definitions": "Strain and stress are positive in tension. The conventional cell's a lies along x and its b in the plane of x and y, and tensors are listed as xx, yy, zz, yz, xz and xy. The elastic dipole is minus the formation energy's slope in the strain, with the atoms' chemical potentials fixed. The relaxation volume is that energy's slope in the pressure, where 1 Å³ is 6.24 meV/GPa. It's the crystal's change of volume at a fixed number of sites. An atom's listed neighbours are only its nearest, and may leave out bonds that are over about a tenth longer. A charged defect's values depend on where its electrons go, and have the Fermi level tied to the valence band's top unless they name the conduction band. Where a strain splits either edge, dipoles and slopes take its mean, while the series takes the highest valence state and the lowest conduction one. Under biaxial strain the crystal is a film on the named plane with a free face, and under uniaxial stress a bar along the named direction with free sides, both by linear elasticity. The values hold only for the printed form and its copies under the host's symmetry. Any form on an unlike site or along an unlike bond wasn't strained, though it can lie close in energy and have slopes of the other sign.", "notes": ["By the search it can also take the charge -3, +1 and +2, at which it wasn't strained.", "All the methods share a supercell and k-point that needn't have the host's symmetry. Where an unpaired electron has nearly equal orbitals to choose from, that can pick one or turn the dipole."], "host_crystal": {"space_group": "P2_1/c", "a_b_c_Å": {"HSE06": [5.15, 5.197, 5.323], "DD-r²SCAN": [5.135, 5.199, 5.305], "r²SCAN": [5.153, 5.225, 5.33]}, "β_in_HSE06_degrees": 99.6, "volume_per_atom_Å3": {"HSE06": 11.71, "DD-r²SCAN": 11.65, "r²SCAN": 11.8}, "bulk_modulus_GPa": {"HSE06": 203, "DD-r²SCAN": 185, "r²SCAN": 176}, "elastic_constants_in_HSE06_GPa": {"C11": 344, "C12": 177, "C13": 107, "C15": 45, "C22": 393, "C23": 170, "C25": -6, "C33": 293, "C35": 1, "C44": 87, "C46": -10, "C55": 92, "C66": 130}, "band_gap_eV": {"HSE06": 5.3, "DD-r²SCAN": 6.02, "r²SCAN": 4.15}, "gap_under_pressure_meV_per_GPa": {"HSE06": -3.6, "DD-r²SCAN": 1.9, "r²SCAN": 0.8}, "dipole_to_add_per_unit_charge_for_the_conduction_band_in_HSE06_eV": [0.1, 3.7, -3.5, 0.0, -2.1, 0.0]}, "states": [{"charge": 0, "net_spin_μB": 0, "structure_in_HSE06": {"point_group_within_0.1_Å": "1", "in_words": "One Ta has 7 O at 1.94 to 2.28 Å, and lies on a site of Zr, which in the perfect crystal has 7 neighbours at a mean 2.15 Å. One Ga has 5 O at 1.92 to 2.08 Å and 1 O at 2.23 Å, and lies 0.18 Å from a site of Zr, which in the perfect crystal has 7 neighbours at a mean 2.15 Å. The host's other largest moves are O by 0.35 Å.", "nearest_atoms_Å": ["Ta -0.15 -1.09 1.37", "Ga 0.15 1.09 -1.37", "O -1.45 2.13 -1.58", "O -1.35 0.26 2.09", "O 1.47 -0.27 0.65", "O -1.77 -2.23 1.05", "O -0.80 -0.42 -0.44", "O -0.53 0.33 -3.11", "O 0.94 2.29 0.07", "O 0.47 -2.55 2.70", "O 1.75 -0.03 -2.11", "O 0.89 -0.11 3.05", "O 1.36 2.59 -2.50", "O 0.89 -2.71 0.16"]}, "Bader_charges_and_volumes_in_HSE06": "Ta +3.09 e and 9.0 Å³; Ga +2.05 e and 7.5 Å³; the perfect host's O -1.36 e and 12.7 Å³; the perfect host's Zr +2.73 e and 9.8 Å³", "elastic_dipole_eV": {"HSE06": [-10.4, -13.8, -4.2, -0.7, 1.0, -2.1], "DD-r²SCAN": [-10.9, -15.8, -4.0, -0.6, 0.9, -2.3], "r²SCAN": [-9.9, -14.7, -3.4, -0.5, 0.8, -2.2]}, "relaxation_volume_Å3": {"HSE06": -6.4, "DD-r²SCAN": -6.3, "r²SCAN": -6.0}, "slopes_of_the_formation_energy": {"meV_per_%_of_biaxial_strain": {"(0 0 1)": {"HSE06": 206, "DD-r²SCAN": 230, "r²SCAN": 215}}, "meV_per_%_of_strain_under_uniaxial_stress": {"[1 0 0]": {"HSE06": 49, "DD-r²SCAN": 43, "r²SCAN": 39}}}}, {"charge": -1, "net_spin_μB": 1, "structure_in_HSE06": {"point_group_within_0.04_Å": "1", "in_words": "One Ga has 6 O at 1.92 to 2.20 Å, and lies 0.20 Å from a site of Zr, which in the perfect crystal has 7 neighbours at a mean 2.15 Å. One Ta has 7 O at 2.02 to 2.22 Å, and lies on a site of Zr, which in the perfect crystal has 7 neighbours at a mean 2.15 Å. The host's other largest moves are O by 0.37 Å. The largest moments, in μB, are 0.62 on Ta.", "nearest_atoms_Å": ["Ta 0.94 0.14 1.59", "Ga -0.94 -0.14 -1.59", "O -2.54 0.91 -1.80", "O -1.90 -1.62 -0.72", "O 0.57 -1.44 0.38", "O 2.10 1.63 0.86", "O -1.61 -0.89 -3.36", "O 2.65 -0.94 1.92", "O -0.17 1.06 -0.11", "O -0.57 1.29 2.54", "O 1.70 0.84 3.44", "O 0.67 -1.29 -2.37", "O -0.12 -1.31 2.88", "O 0.26 1.33 -2.70"]}, "Bader_charges_and_volumes_in_HSE06": "Ga +2.04 e and 7.5 Å³; Ta +2.72 e and 10.3 Å³", "elastic_dipole_eV": {"HSE06": [-5.2, -13.8, -4.1, -1.0, 0.6, -6.1], "DD-r²SCAN": [-4.8, -15.6, -2.0, -1.1, 0.2, -6.3], "r²SCAN": [-4.8, -15.2, -2.5, -0.9, 0.2, -6.1]}, "relaxation_volume_Å3": {"HSE06": -4.7, "DD-r²SCAN": -2.9, "r²SCAN": -3.4}, "relaxation_volume_with_the_Fermi_level_at_the_conduction_band_Å3": {"HSE06": -4.1, "DD-r²SCAN": -3.2, "r²SCAN": -3.6}, "slopes_of_the_formation_energy": {"meV_per_%_of_biaxial_strain": {"(0 0 1)": {"HSE06": 154, "DD-r²SCAN": 185, "r²SCAN": 176}}, "meV_per_%_of_strain_under_uniaxial_stress": {"[1 0 0]": {"HSE06": -5, "DD-r²SCAN": -21, "r²SCAN": -17}}}}], "levels": [{"transition": "(0/-1)", "notes": ["These charges' lowest forms are different centres, on unlike sites, along unlike axes or with their parts exchanged. So this level and its shifts hold only if the defect can move from one to the other."], "above_the_valence_band_eV": {"HSE06": 4.85, "DD-r²SCAN": 5.23, "r²SCAN": 4.08}, "growth_of_its_distance_from_the_valence_band_meV_per_GPa": {"HSE06": 11, "DD-r²SCAN": 22, "r²SCAN": 16}, "growth_of_its_distance_from_the_conduction_band_meV_per_GPa": {"HSE06": -14, "DD-r²SCAN": -20, "r²SCAN": -15}}], "agreement_of_the_methods": "Each of the defect's volumes and slopes has 3 methods. Of the 9 that aren't close to zero, they agree on every sign, and their range is a median 22% of the largest size. They agree on the order of the charges' volumes.", "series_in_HSE06": {"hydrostatic_pressure": {"volume_change_%": [-1.5, 0.0, 1.5], "pressure_GPa": [2.91, 0.0, -3.05], "band_gap_eV": [5.294, 5.296, 5.311], "charge_0": {"change_in_formation_energy_meV": [-119, 0, 117], "mean_distance_from_Ta_to_its_5_nearest_O_Å": [2.001, 2.002, 2.003], "mean_distance_from_Ga_to_its_5_nearest_O_Å": [2.014, 2.015, 2.015]}, "charge_-1": {"change_in_formation_energy_meV": [-76, 0, 95], "mean_distance_from_Ga_to_its_5_nearest_O_Å": [2.019, 2.02, 2.02], "mean_distance_from_Ta_to_its_7_nearest_O_Å": [2.1, 2.11, 2.12]}, "(0/-1)_between_different_centres_above_the_valence_band_eV": [4.896, 4.853, 4.831]}, "biaxial_strain_on_(0 0 1)": {"strain_%": [-2.0, -1.0, 0.0, 1.0, 2.0], "stress_GPa": [-8.19, -4.09, 0.0, 3.97, 7.74], "volume_change_per_unit_strain": 1.05, "band_gap_eV": [5.553, 5.396, 5.296, 5.226, 5.17], "rise_of_the_valence_top_beyond_its_mean_slope_meV": [-42, -12, 0, -10, -36], "charge_0": {"change_in_formation_energy_meV": [-460, -220, 0, 191, 346], "mean_distance_from_Ta_to_its_5_nearest_O_Å": [1.986, 1.994, 2.002, 2.008, 2.012], "mean_distance_from_Ga_to_its_5_nearest_O_Å": [1.994, 2.006, 2.015, 2.02, 2.022]}, "charge_-1": {"change_in_formation_energy_meV": [-313, -156, 0, 147, 273], "mean_distance_from_Ga_to_its_5_nearest_O_Å": [1.999, 2.01, 2.02, 2.027, 2.028], "mean_distance_from_Ta_to_its_7_nearest_O_Å": [2.097, 2.103, 2.11, 2.118, 2.126]}, "(0/-1)_between_different_centres_above_the_valence_band_eV": [5.0, 4.917, 4.853, 4.81, 4.78]}, "uniaxial_stress_along_[1 0 0]": {"strain_%": [-1.0, 0.0, 1.0], "stress_GPa": [-2.3, 0.0, 2.43], "volume_change_per_unit_strain": 0.47, "band_gap_eV": [5.296, 5.296, 5.285], "charge_0": {"change_in_formation_energy_meV": [-46, 0, 50], "mean_distance_from_Ta_to_its_5_nearest_O_Å": [2.0, 2.002, 2.003], "mean_distance_from_Ga_to_its_5_nearest_O_Å": [2.014, 2.015, 2.016]}, "charge_-1": {"change_in_formation_energy_meV": [8, 0, -2], "mean_distance_from_Ga_to_its_5_nearest_O_Å": [2.018, 2.02, 2.023], "mean_distance_from_Ta_to_its_7_nearest_O_Å": [2.108, 2.11, 2.112]}, "(0/-1)_between_different_centres_above_the_valence_band_eV": [4.907, 4.853, 4.801]}}, "run_times": ["HSE06 relaxation and search for lower states of the perfect supercell, in the DFT code (144 atoms): 37 s on one H200.", "HSE06 relaxation and search for lower states, in the DFT code, 2 runs (144 atoms): 35 to 69 s each on one H100.", "HSE06 relaxations and searches for lower states under strain of the perfect supercell, in the DFT code, 2 runs (144 atoms): 54 to 107 s each on one H100.", "HSE06 relaxations and searches for lower states under strain of the perfect supercell, in the DFT code (144 atoms): 51 s on one H200.", "HSE06 relaxations and searches for lower states under strain, in the DFT code, 2 runs (144 atoms): 225 to 266 s each on one H100.", "DD-r²SCAN relaxation and search for lower states of the perfect supercell, in the DFT code (144 atoms): 49 s on one H200.", "DD-r²SCAN relaxation and search for lower states, in the DFT code, 2 runs (144 atoms): 74 s each on one H100.", "r²SCAN relaxation and search for lower states of the perfect supercell, in the DFT code (144 atoms): 147 s on 8 vCPUs (AMD EPYC).", "r²SCAN relaxation and search for lower states, in the DFT code, 2 runs (144 atoms): 317 to 497 s each on 8 vCPUs (AMD EPYC 9755)."]}